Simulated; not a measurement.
{"reaction": "TiBr4 + SiH4 → Ti(SiH3)Br3 + HBr", "what": "Silylation in the gas: the SiH3 of SiH4 takes the place of Br on Ti, and that leaves with its H.", "about": "One reaction of two uncharged molecules in the gas. The first is a precursor for atomic layer or chemical vapour deposition, a fragment of one or the product of its earlier exchanges, and the other a co-reactant, etchant, by-product or radical that it may meet. Such reactions run where doses overlap, and are only analogues of those on a surface. The reaction was listed by rule, so the same pair may react faster in another way, and its molecules may never have been made. Each is taken as a monomer, though some, such as BH3 and many of Al's, dimerise. Formulas show which atoms are joined, and no multiple bonds.", "method": {"program": "PySCF 2.15.1, in Gaussian basis sets with density fitting. Elements beyond Kr have scalar-relativistic core potentials, and lighter ones no relativity.", "search": "The learned potential OrbMol-v2 searched each molecule's shapes, conformers and spins. It sought the path from random guesses with the bonds half made, and by drawing the free molecules together, and followed each saddle down on both sides. Isomers of one complex are taken to interconvert freely.", "structures": "The lowest few forms of each molecule and the lowest path's saddles were relaxed in ωB97X-D3(BJ), in def2-TZVP with def2-SVP on C and H. So were that path's intermediates, and the reactants' complex and the deepest one where the potential binds them by over 34 kJ/mol, in one whole spin. That functional also gave the harmonic vibrations (by finite differences), the dipoles, the Mayer bond orders and the Hirshfeld charges, whose free atoms are spherical, spin-restricted Hartree–Fock ones.", "energies": "Single points on those structures in def2-TZVPD, with no counterpoise correction. ωB97M-V is the main method, and each molecule has the spin that is lowest in it. Open shells are unrestricted, and so is a singlet saddle, pair's complex or molecule with a partly filled d shell, where ωB97X-D3(BJ) finds that lower. Those states were tested for stability only in that functional, from which the others start. The d⁰ molecules of Cr, Ru and Os were tested too, unless a doubt says otherwise, but are taken as open shells only where all four functionals prefer that by 8 kJ/mol or more, since exact exchange favours it. Other singlet molecules are restricted and untested. r²SCAN has no exact exchange, and usually puts barriers too low. Spin–orbit coupling is left out, but for the levels of free O, OH and halogen atoms, which are from separate first-order PBE0 runs in our DFT code.", "CCSD(T)": "On restricted Hartree–Fock orbitals with a frozen core, in def2-TZVPP, plus MP2's change on going to def2-QZVPP. It isn't extrapolated to a complete basis. Transition metals' outer s and p shells, and the d shells of Ga to Br and In to I, are correlated in these valence bases with no counterpoise correction, which overbinds their saddles and complexes (by up to 26 kJ/mol, or 39%, in a few tests in MP2).", "thermal_terms": "Ideal gases at 1 bar, of rigid rotors with unscaled harmonic vibrations, each in one conformer. The entropy of modes under about 100 cm⁻¹ is damped by Grimme's formula. All the methods share these terms.", "rates": "Transition-state theory from the free reactants over each saddle, with Eckart's tunnelling. That is in series with their meeting, as hard spheres 5 Å across, and with the products' parting, by detailed balance with such a meeting (or for a single product, with its falling apart at kT/h). They're forward rates, in the limit of high pressure, with any complex in a steady state. An error of 10 kJ/mol changes one eightfold at 300 °C. The shared entropies' error can be tenfold too, and isn't in the spread."}, "known_errors": ["Against measurements on small molecules, ωB97M-V missed three of our five marks. Its reaction enthalpies are off by 7 kJ/mol on average (8%) in 27 cases with no transition metal, which passed, and by 20 (24%) in 14 with one, which missed. Its 16 rates of abstraction are off threefold on average, which passed. Its 12 other rates are off twentyfold, and their changes between like cases by 106%, which missed. The worst are its only two of transition metals: Ti(NMe2)4 with NH3 is ten million times too slow, for no known reason, and Fe(CO)4 with H2, which changes spin, 20,000 times too fast. Its 20 activation energies are off by 7 kJ/mol (42%), which missed. In that order CCSD(T), which lacks that Ti case, is off by 6%, 16%, elevenfold, eightfold and 21%. Four more cases have no calculated rate. Nearly all the rates are of silanes and germanes, and none is of Mo, W, Ru, Rh or Ir, nor of an exchange between centres, a silylation, an addition to an oxo or a transfer of O.", "In 47 random cases with a rate, most of them small, a separate search from other random starts gave one over ten times higher in 1 (2%), by 300,000 times, and over ten times lower in 2.", "DFT refines only the potential's lowest saddle for a stage, unless that fails. "], "molecules": {"TiBr4": {"spin": "singlet", "reacting_bonds": ["Ti–Br 2.30 Å, order 1.24"], "dipole_D": 0.0, "symmetry_number": 12}, "SiH4": {"spin": "singlet", "reacting_bonds": ["H–Si 1.48 Å, order 0.96"], "dipole_D": 0.0, "symmetry_number": 12}, "Ti(SiH3)Br3": {"spin": "singlet", "reacting_bonds": ["Ti–Si 2.50 Å, order 0.96"], "dipole_D": 0.12, "symmetry_number": 3}, "HBr": {"spin": "singlet", "reacting_bonds": ["H–Br 1.42 Å, order 0.99"], "dipole_D": 0.95, "symmetry_number": 1}}, "reaction_enthalpy_at_298_K_kJ_mol": {"ωB97M-V": 144.8, "PW6B95-D3(BJ)": 157.1, "PBE0-D3(BJ)": 153.5, "r²SCAN-D4": 174.0, "CCSD(T)": 160.8, "range": "29.2 kJ/mol, 18% of their mean size", "signs": "agree"}, "of_which_zero_point_kJ_mol": -3.9, "reaction_entropy_at_298_K_J_mol_K": 23.3, "ωB97M-V_reaction_free_energy_at_1_bar_kJ_mol": {"100 °C": 136.3, "200 °C": 134.0, "300 °C": 131.5, "400 °C": 128.9}, "paths": [{"whole_spin": "singlet", "tries": 192, "path": "The lowest found. A lower one may exist.", "stages": [{"saddle_between": "the reactants' complex and the products' complex, by descents in DFT", "imaginary_mode_cm-1": "382i", "enthalpy_over_the_free_reactants_at_298_K_kJ_mol": {"ωB97M-V": 187.7, "PW6B95-D3(BJ)": 181.6, "PBE0-D3(BJ)": 170.1, "r²SCAN-D4": 186.2, "CCSD(T)": 195.6, "range": "25.5 kJ/mol, 14% of their mean size", "signs": "agree"}, "of_which_zero_point_kJ_mol": -2.9, "entropy_at_298_K_J_mol_K": -122.4, "parting": ["Ti–Br 2.72 Å, order 0.55", "H–Si 2.06 Å, order 0.13"], "forming": ["Ti–Si 2.63 Å, order 0.82", "H–Br 1.51 Å, order 0.67"], "other_bonds_between_the_two": ["Ti–H 2.16 Å, order 0.12"], "charge_on_the_first_reactants_atoms_e": -0.05, "structure_Å": "Ti 0.00 0.00 0.00; Br 0.13 2.25 0.59; Br -2.41 0.51 -1.15; Br -1.02 -1.67 1.27; Br 2.24 -0.63 0.17; Si 0.70 -0.62 -2.46; H 1.10 -2.04 -2.44; H -1.15 0.03 -1.83; H -0.35 -0.48 -3.52; H 1.80 0.30 -2.83"}]}], "rates": {"°C": [100, 200, 300, 400], "log10_rate_constant_cm3_per_molecule_and_s": {"ωB97M-V": [-39.1, -33.3, -29.5, -26.8], "PW6B95-D3(BJ)": [-38.2, -32.6, -29.0, -26.3], "PBE0-D3(BJ)": [-36.6, -31.4, -27.9, -25.5], "r²SCAN-D4": [-38.8, -33.1, -29.4, -26.7], "CCSD(T)": [-40.2, -34.2, -30.2, -27.4], "range": [3.6, 2.8, 2.3, 1.9]}, "ωB97M-V_log10_chance_per_collision": [-29.7, -24.0, -20.2, -17.6], "ωB97M-V_limited_at_300_°C_by": "a saddle", "ωB97M-V_tunnelling_factor_at_the_highest_saddle": [1.1, 1.1, 1.0, 1.0]}, "run_times": ["search over shapes, conformers and spins, with the learned potential OrbMol-v2, 4 runs (2 to 8 atoms): 13 to 24 s each on 4 vCPUs (AMD EPYC, Intel Xeon).", "ωB97X-D3(BJ) relaxations and vibrations, and single points in four functionals, in PySCF, 2 runs (5 to 8 atoms): 490 to 581 s each on 8 vCPUs (AMD EPYC).", "ωB97X-D3(BJ) relaxations and vibrations, and single points in four functionals, in PySCF, 2 runs (2 to 5 atoms): 10 to 24 s each on 4 vCPUs (AMD EPYC).", "search for a reaction's path, with the learned potential OrbMol-v2, 2 runs (10 atoms): 252 to 447 s each on 16 vCPUs (AMD EPYC).", "ωB97X-D3(BJ) saddle search and vibrations, and single points in four functionals, in PySCF (10 atoms): 4,438 s on 8 vCPUs (AMD EPYC).", "CCSD(T) in a triple-zeta basis, and MP2 in that and a quadruple-zeta one, in PySCF (10 atoms): 3,073 s on 32 vCPUs (AMD EPYC).", "CCSD(T) in a triple-zeta basis, and MP2 in that and a quadruple-zeta one, in PySCF, 2 runs (5 to 8 atoms): 996 to 1,551 s each on 16 vCPUs (AMD EPYC, Intel Xeon).", "CCSD(T) in a triple-zeta basis, and MP2 in that and a quadruple-zeta one, in PySCF, 2 runs (2 to 5 atoms): 6 to 38 s each on 4 vCPUs (AMD EPYC)."]}